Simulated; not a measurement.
{"material": "Ia-3 In₂O₃(100) on Pnna GeAsSe(001)", "family": "junctions of semiconductors and insulators", "design": {"substrate": "GeAsSe", "film": "In2O3", "fit": 1}, "method": "One abrupt interface between two stoichiometric slabs in vacuum, at 0 K, with the film strained to the substrate. Indices are on the axes of each space group's standard setting. Each crystal was relaxed beforehand in r²SCAN+rVV10 in VASP. The learned potential PET-MAD ranked its faces and endings, and with D3 chose the arrangement, and but for magnetic metals and some other magnets set the film's thinning and inner displacements and each slab's far face, which DFT holds as they are. r²SCAN+rVV10 in our DFT code (PAW, 480 eV, dipole correction) relaxed up to 6 Å on each side of the interface, and the same atoms of each slab alone, for up to three pairs of endings. The values are those of the pair with the highest work of separation less the cost of its two cuts, which is the potential's less what the bare slabs gain in DFT. That pair's bare film is then compared, by its shape, with a table, made once beforehand, of the substrates that this library's calculations relaxed for the same cut of its face. Here the most like of them lies clearly above the lowest in a cell that tiles this one, of those with no more paired anions. So the film is also started from that lowest slab, strained to fit, and relaxed and run in the same way as the search's. It ends 0.40 J/m² lower, so the work of separation, the film's bare levels and the dipole are that film's. The field that carries the film's band edges to the interface in the joined cell is still fitted with the search's own film. Band edges are those of the unstrained bulk crystals in HSE06, plus any spin–orbit shift, lined up by the atoms' potentials in each slab's middle, and followed to the interface along any field there. The spin–orbit shifts of GeAsSe and In₂O₃ are from r²SCAN in VASP.", "check_against_measurements": {"summary": "The valence offsets were compared with published measurements on 103 pairs, whatever face was measured, and the conduction offsets on 40, many of them derived from measured gaps. They were 0.91 and 0.93 eV off (root mean square). Half of the valence offsets were within 0.38 eV, but 19 missed by over 1 eV, and the worst by 3.9 eV. Sorted afterwards, those with a face that is said to be made neutral by a partly filled plane, or with a warning of a field, did no better than predicting no change, and those with a gap of over 6 eV were about 1.2 eV off. The work and the dipole are unchecked. About a fifth of the library was added after this comparison: most of its magnets, ordered alloys and semimetals, every crystal of over 24 atoms, and those with Pr, Nd or a noble gas.", "properties": {"valence offset": {"bar": "missed, with a mean error in a change of 0.92 eV, against a bar of 0.35 and 1.76 for predicting no change", "least_change_taken_as_resolved": "0.95 eV"}, "conduction offset": {"bar": "missed, with a mean error in a change of 0.70 eV, against a bar of 0.35 and 1.42 for predicting no change", "least_change_taken_as_resolved": "0.95 eV"}}}, "warnings": ["Only those faces of In₂O₃ that have small cells were tried, so it may have one of lower energy.", "Nothing tests how far the two crystals would react in time, or whether this interface could be grown. Other faces, endings or oxygen contents can give very different values."], "caution": "Some of these results are doubtful; see the notes after them.", "substrate": {"formula": "GeAsSe", "space_group": "Pnna", "lattice_lengths_A": [5.091, 10.189, 11.843], "face": "(001)", "cells_in_the_ending": 1, "outer_planes_before_relaxing": "As₂Se₂, Ge₃ at 1.6 Å, Ge at 1.8 Å", "on_the_relaxed_bare_face": "each element's outermost atom lies at a depth of 0.0 Å for Se, 0.3 Å for As and 1.5 Å for Ge", "hse06_gap_eV": 2.21, "r2scan_rvv10_gap_without_spin_orbit_coupling_eV": 1.83, "spin_orbit_coupling_included": true, "bare_ionisation_energy_eV": 6.01, "bare_electron_affinity_eV": 3.8}, "film": {"formula": "In2O3", "space_group": "Ia-3", "lattice_lengths_A": [10.15, 10.15, 10.15], "face": "(100)", "cells_in_the_ending": 1, "outer_planes_before_relaxing": "O, In₂ at 1.2 Å, In₂ at 1.5 Å, O₇ at 2.4 Å (the cut goes through a plane of O₈, and leaves it partly filled, with O)", "on_the_relaxed_bare_face": "each element's outermost atom lies at a depth of 0.0 Å for O and 1.2 Å for In", "note": "The lattice lengths are the unstrained crystal's, and the bare levels the strained film's.", "hse06_gap_eV": 2.6, "r2scan_rvv10_gap_without_spin_orbit_coupling_eV": 1.61, "spin_orbit_coupling_included": true, "bare_ionisation_energy_eV": 8.27, "bare_electron_affinity_eV": 5.67}, "fit": "1 cell of In₂O₃(100) on 2 of GeAsSe(001), with [001] along [100], in 103.7 Å² and 256 atoms; the film is strained by +0.4% and +0.3% in the plane and −0.3% along its normal", "values": {"valence_offset_eV": null, "conduction_offset_eV": null, "work_of_separation_J_per_m2": 0.46, "shortest_distance_across_A": 1.8, "interface_dipole_eV": null, "alignment": null}, "standard_errors": {"valence_offset_eV": null, "conduction_offset_eV": null, "work_of_separation_J_per_m2": 0.12, "shortest_distance_across_A": 0.02, "interface_dipole_eV": null}, "definitions": {"valence_offset_eV": "The film's valence edge less the substrate's.", "conduction_offset_eV": "The film's conduction edge less the substrate's.", "work_of_separation_J_per_m2": "The energy to part the interface into two relaxed slabs, with the film still strained.", "shortest_distance_across_A": "The shortest distance between an atom of the substrate and one of the film.", "interface_dipole_eV": "How far joining raises the film's levels against the substrate's, from where a common vacuum level puts them.", "standard_errors": "Rough allowances for tied endings or joined cells, a field in a slab, charge in r²SCAN's bands or a semimetal's gap on the k-mesh. They aren't statistical, and leave out the method's own error."}, "search": ["the learned potential PET-MAD, with D3's dispersion, relaxed 64 placings of 2 pairs of endings, and has a work of separation of 0.85 J/m² for this one, against its own bare slabs", "GeAsSe ends, before relaxing and in one cell of its face, in As₂Se₂, Ge₃ at 1.6 Å, Ge at 1.8 Å", "In₂O₃ ends, before relaxing and in one cell of its face, in O, In₂ at 1.2 Å, In₂ at 1.5 Å, O₇ at 2.4 Å (the cut goes through a plane of O₈, and leaves it partly filled, with O)"], "other_endings": null, "bonding": "shortest distance across 1.80 Å (O–As, the film's atom first); contacts within 1.17 times their covalent radii and 0.7 Å of both atoms' shortest: O–As 1.0 per nm² at 1.80 Å, O–Ge 1.0 per nm² at 1.82 Å, In–Se 3.9 per nm² at 2.59–3.00 Å, In–As 1.0 per nm² at 2.72 Å", "structure": {"cell_A": [[10.182, 0.0, 0.0], [0.0, 10.189, 0.0], [0.0, 0.0, 57.6]], "symbols": "Se Se As As Ge Ge Ge Ge As As Se Se Se Se As As Ge Ge Ge Ge As As Se Se Se Se As As Ge Ge Ge Ge As As Se Se Se Se As As Ge Ge Ge Ge As As Se Se Se Se As As Ge Ge Ge Ge As As Se Se Se Se As As Ge Ge Ge Ge As As Se Se Se Se As As Ge Ge Ge Ge As As Se Se Se Se As As Ge Ge Ge Ge As As Se Se O In In In In O O O O O O O O O O O In In In In In In In In O O O O O O O O O O O O In In In In In In In In O O O O O O O O O O O O In In In In In In In In O O O O O O O O O O O O In In In In In In In In O O O O O O O O O O O O In In In In In In In In O O O O O O O O O O O O In In In In In In In In O O O O O O O O O O O O In In In In In In In In O O O O O O O O O O O In In In In O", "substrate_atoms": 96, "positions_from_the_learned_potential_A": [[4.74, 1.58, 6.88], [2.9, 8.61, 6.88], [0.4, 5.96, 7.16], [2.15, 4.23, 7.16], [3.82, 10.19, 8.37], [1.52, 7.64, 8.56], [1.03, 2.56, 8.56], [3.82, 5.1, 8.76], [0.41, 9.31, 9.96], [2.15, 0.88, 9.96], [4.72, 3.49, 10.24], [2.92, 6.7, 10.24], [0.36, 6.69, 12.86], [2.18, 3.5, 12.86], [4.69, 0.87, 13.1], [2.95, 9.32, 13.1], [1.27, 5.09, 14.35], [3.6, 2.55, 14.52], [4.04, 7.64, 14.52], [1.27, 0.0, 14.7], [4.69, 4.22, 15.95], [2.95, 5.97, 15.95], [0.36, 8.6, 16.18], [2.18, 1.59, 16.18], [4.73, 1.59, 18.78], [2.91, 8.6, 18.78], [0.4, 5.97, 19.02], [2.15, 4.22, 19.02], [3.82, 0.0, 20.27], [1.5, 7.64, 20.44], [1.05, 2.55, 20.44], [3.82, 5.09, 20.62], [0.4, 9.32, 21.87], [2.15, 0.87, 21.87], [4.73, 3.5, 22.1], [2.91, 6.69, 22.1], [0.34, 6.26, 24.91], [1.91, 3.42, 25.13], [4.78, 0.99, 24.71], [3.06, 9.28, 24.58], [1.2, 4.98, 26.81], [3.78, 2.58, 26.31], [3.7, 7.29, 25.97], [1.44, 10.01, 26.23], [4.77, 4.01, 28.05], [2.98, 5.81, 28.59], [0.7, 8.26, 27.77], [2.81, 1.01, 27.82], [9.83, 1.58, 6.88], [7.99, 8.61, 6.88], [5.49, 5.96, 7.16], [7.24, 4.23, 7.16], [8.91, 10.19, 8.37], [6.61, 7.64, 8.56], [6.12, 2.56, 8.56], [8.91, 5.1, 8.76], [5.5, 9.31, 9.96], [7.24, 0.88, 9.96], [9.81, 3.49, 10.24], [8.02, 6.7, 10.24], [5.46, 6.69, 12.86], [7.27, 3.5, 12.86], [9.78, 0.87, 13.1], [8.04, 9.32, 13.1], [6.36, 5.09, 14.35], [8.69, 2.55, 14.52], [9.13, 7.64, 14.52], [6.36, 0.0, 14.7], [9.78, 4.22, 15.95], [8.04, 5.97, 15.95], [5.46, 8.6, 16.18], [7.27, 1.59, 16.18], [9.82, 1.59, 18.78], [8.0, 8.6, 18.78], [5.49, 5.97, 19.02], [7.24, 4.22, 19.02], [8.91, 0.0, 20.27], [6.59, 7.64, 20.44], [6.14, 2.55, 20.44], [8.91, 5.09, 20.62], [5.49, 9.32, 21.87], [7.24, 0.87, 21.87], [9.82, 3.5, 22.1], [8.0, 6.69, 22.1], [5.46, 6.43, 24.55], [7.16, 3.11, 24.92], [9.75, 1.11, 25.27], [8.19, 9.38, 24.94], [6.19, 4.81, 26.13], [9.05, 2.02, 27.48], [9.12, 7.53, 26.29], [6.37, 0.07, 26.33], [9.55, 4.3, 28.41], [7.86, 5.88, 27.61], [5.42, 8.34, 27.52], [6.92, 1.29, 28.25], [8.08, 2.75, 50.72], [3.93, 4.16, 49.18], [8.81, 4.16, 49.51], [1.44, 6.79, 48.99], [7.0, 1.71, 49.31], [0.56, 4.9, 49.07], [8.25, 0.15, 48.52], [5.78, 3.6, 48.99], [2.73, 8.35, 48.63], [2.72, 2.71, 48.43], [7.89, 5.64, 48.43], [5.83, 7.73, 48.44], [5.5, 0.73, 48.24], [0.07, 7.92, 47.97], [8.12, 2.95, 47.84], [2.99, 5.61, 48.12], [6.69, 4.36, 47.13], [6.71, 9.28, 47.42], [1.54, 9.15, 47.06], [1.54, 4.07, 47.18], [4.21, 7.28, 47.3], [9.05, 1.3, 46.99], [9.08, 6.51, 47.01], [4.17, 1.8, 47.09], [8.0, 8.03, 46.13], [2.95, 0.36, 46.2], [5.16, 5.58, 46.23], [0.15, 2.8, 46.19], [2.56, 7.77, 45.82], [0.56, 5.56, 45.93], [5.65, 2.83, 45.88], [7.54, 0.5, 45.76], [2.89, 3.16, 45.73], [5.29, 8.41, 45.75], [7.94, 5.27, 45.59], [0.21, 0.07, 45.83], [1.55, 1.64, 44.95], [6.53, 6.83, 44.96], [8.78, 9.3, 44.61], [9.49, 4.19, 44.62], [4.42, 4.22, 44.66], [3.75, 9.24, 44.6], [6.59, 1.66, 44.29], [1.52, 6.71, 44.3], [5.27, 0.08, 43.53], [2.86, 5.18, 43.53], [0.17, 8.31, 43.53], [7.95, 3.22, 43.53], [5.63, 5.62, 43.44], [7.59, 7.86, 43.44], [2.49, 0.53, 43.44], [0.55, 2.77, 43.44], [0.09, 5.53, 43.07], [5.18, 2.85, 43.07], [2.94, 7.95, 43.07], [8.03, 0.44, 43.07], [1.52, 9.29, 42.11], [1.52, 4.19, 42.11], [6.61, 4.19, 42.11], [6.61, 9.29, 42.11], [9.16, 1.99, 42.11], [4.06, 6.4, 42.11], [4.06, 1.3, 42.11], [9.16, 7.08, 42.11], [2.94, 2.86, 41.15], [8.03, 5.54, 41.15], [0.09, 0.44, 41.15], [5.18, 7.94, 41.15], [7.59, 2.77, 40.77], [5.63, 0.53, 40.77], [0.54, 7.86, 40.77], [2.49, 5.62, 40.77], [7.95, 8.31, 40.68], [0.17, 3.21, 40.68], [2.86, 0.08, 40.68], [5.27, 5.17, 40.68], [6.61, 6.74, 39.92], [1.52, 1.65, 39.91], [3.72, 4.2, 39.58], [4.41, 9.28, 39.58], [9.5, 9.28, 39.58], [8.81, 4.2, 39.58], [1.52, 6.74, 39.24], [6.61, 1.65, 39.24], [0.18, 5.17, 38.47], [7.95, 0.08, 38.47], [5.26, 3.21, 38.47], [2.86, 8.31, 38.47], [0.54, 0.53, 38.38], [2.49, 2.76, 38.38], [7.58, 5.62, 38.38], [5.64, 7.86, 38.38], [5.18, 0.44, 38.01], [0.09, 7.94, 38.01], [8.03, 2.85, 38.01], [2.94, 5.54, 38.01], [6.61, 4.19, 37.05], [6.61, 9.29, 37.05], [1.52, 9.29, 37.05], [1.52, 4.19, 37.05], [4.07, 7.08, 37.05], [9.15, 1.3, 37.05], [9.15, 6.4, 37.05], [4.07, 1.99, 37.05], [8.03, 7.95, 36.09], [2.94, 0.44, 36.09], [5.18, 5.53, 36.09], [0.09, 2.85, 36.09], [2.5, 7.86, 35.71], [0.54, 5.62, 35.71], [5.63, 2.77, 35.71], [7.58, 0.53, 35.71], [2.86, 3.22, 35.62], [5.26, 8.31, 35.62], [7.95, 5.17, 35.62], [0.18, 0.08, 35.62], [1.53, 1.62, 34.89], [6.6, 6.77, 34.87], [8.8, 9.29, 34.54], [9.52, 4.2, 34.54], [4.38, 4.22, 34.53], [3.71, 9.26, 34.53], [6.58, 1.65, 34.2], [1.57, 6.67, 34.19], [5.24, 0.1, 33.47], [2.85, 5.1, 33.24], [0.17, 8.22, 33.55], [7.94, 3.24, 33.3], [5.55, 5.71, 33.37], [7.55, 7.91, 33.29], [2.47, 0.45, 33.33], [0.59, 2.79, 33.41], [0.14, 5.49, 32.96], [5.2, 2.9, 32.96], [2.99, 7.84, 32.93], [7.99, 0.48, 32.96], [1.5, 9.12, 32.07], [1.47, 4.18, 31.86], [6.56, 4.35, 32.09], [6.53, 9.35, 32.0], [9.26, 1.98, 32.18], [4.02, 6.29, 31.84], [4.01, 1.36, 32.06], [9.16, 7.02, 32.09], [2.79, 2.71, 31.06], [7.98, 5.59, 31.16], [0.1, 0.38, 31.28], [5.14, 7.89, 30.9], [5.49, 0.58, 30.75], [0.35, 7.87, 30.76], [2.46, 5.54, 30.28], [7.72, 8.51, 30.4], [0.01, 3.13, 30.69], [2.66, 10.04, 30.54], [5.33, 5.15, 30.55], [6.68, 6.68, 29.93], [1.37, 1.61, 30.03], [4.38, 9.42, 29.63], [9.44, 9.37, 29.74], [9.96, 1.0, 28.67]], "relaxed_positions_A": [[4.74, 1.58, 6.88], [2.9, 8.61, 6.88], [0.4, 5.96, 7.16], [2.15, 4.23, 7.16], [3.82, 10.19, 8.37], [1.52, 7.64, 8.56], [1.03, 2.56, 8.56], [3.82, 5.1, 8.76], [0.41, 9.31, 9.96], [2.15, 0.88, 9.96], [4.72, 3.49, 10.24], [2.92, 6.7, 10.24], [0.36, 6.69, 12.86], [2.18, 3.5, 12.86], [4.69, 0.87, 13.1], [2.95, 9.32, 13.1], [1.27, 5.09, 14.35], [3.6, 2.55, 14.52], [4.04, 7.64, 14.52], [1.27, 0.0, 14.7], [4.69, 4.22, 15.95], [2.95, 5.97, 15.95], [0.36, 8.6, 16.18], [2.18, 1.59, 16.18], [4.73, 1.59, 18.78], [2.91, 8.6, 18.78], [0.4, 5.97, 19.02], [2.15, 4.22, 19.02], [3.82, 0.0, 20.27], [1.5, 7.64, 20.44], [1.05, 2.55, 20.44], [3.82, 5.09, 20.62], [0.4, 9.32, 21.87], [2.15, 0.87, 21.87], [4.73, 3.5, 22.1], [2.91, 6.69, 22.1], [0.27, 6.25, 24.85], [1.99, 3.42, 25.05], [4.79, 0.91, 24.71], [3.07, 9.23, 24.59], [1.24, 4.98, 26.71], [3.81, 2.57, 26.26], [3.67, 7.2, 25.98], [1.46, 9.99, 26.22], [4.72, 4.03, 28.02], [2.93, 5.81, 28.61], [0.68, 8.25, 27.74], [2.8, 1.03, 27.81], [9.83, 1.58, 6.88], [7.99, 8.61, 6.88], [5.49, 5.96, 7.16], [7.24, 4.23, 7.16], [8.91, 10.19, 8.37], [6.61, 7.64, 8.56], [6.12, 2.56, 8.56], [8.91, 5.1, 8.76], [5.5, 9.31, 9.96], [7.24, 0.88, 9.96], [9.81, 3.49, 10.24], [8.02, 6.7, 10.24], [5.46, 6.69, 12.86], [7.27, 3.5, 12.86], [9.78, 0.87, 13.1], [8.04, 9.32, 13.1], [6.36, 5.09, 14.35], [8.69, 2.55, 14.52], [9.13, 7.64, 14.52], [6.36, 0.0, 14.7], [9.78, 4.22, 15.95], [8.04, 5.97, 15.95], [5.46, 8.6, 16.18], [7.27, 1.59, 16.18], [9.82, 1.59, 18.78], [8.0, 8.6, 18.78], [5.49, 5.97, 19.02], [7.24, 4.22, 19.02], [8.91, 0.0, 20.27], [6.59, 7.64, 20.44], [6.14, 2.55, 20.44], [8.91, 5.09, 20.62], [5.49, 9.32, 21.87], [7.24, 0.87, 21.87], [9.82, 3.5, 22.1], [8.0, 6.69, 22.1], [5.5, 6.46, 24.59], [7.18, 3.09, 24.96], [9.76, 1.08, 25.25], [8.19, 9.38, 24.93], [6.19, 4.8, 26.13], [9.06, 2.01, 27.45], [9.1, 7.53, 26.26], [6.37, 0.02, 26.35], [9.6, 4.29, 28.32], [7.88, 5.87, 27.62], [5.37, 8.3, 27.54], [6.97, 1.22, 28.29], [8.07, 2.76, 50.73], [3.91, 4.17, 49.19], [8.8, 4.18, 49.53], [1.42, 6.81, 49.0], [6.99, 1.72, 49.32], [0.54, 4.92, 49.08], [8.23, 0.16, 48.54], [5.76, 3.62, 49.01], [2.71, 8.36, 48.64], [2.7, 2.72, 48.45], [7.87, 5.65, 48.45], [5.81, 7.75, 48.46], [5.48, 0.74, 48.26], [0.05, 7.93, 47.99], [8.1, 2.96, 47.86], [2.98, 5.62, 48.14], [6.67, 4.37, 47.14], [6.69, 9.29, 47.43], [1.52, 9.17, 47.08], [1.52, 4.08, 47.2], [4.2, 7.29, 47.31], [9.03, 1.31, 47.0], [9.06, 6.52, 47.02], [4.15, 1.81, 47.11], [7.98, 8.04, 46.15], [2.93, 0.38, 46.22], [5.14, 5.59, 46.24], [0.13, 2.81, 46.2], [2.54, 7.78, 45.83], [0.54, 5.57, 45.95], [5.63, 2.84, 45.9], [7.52, 0.52, 45.77], [2.88, 3.17, 45.74], [5.27, 8.42, 45.77], [7.92, 5.28, 45.61], [0.19, 0.08, 45.84], [1.53, 1.65, 44.97], [6.51, 6.85, 44.97], [8.77, 9.31, 44.62], [9.48, 4.2, 44.64], [4.4, 4.23, 44.67], [3.73, 9.26, 44.62], [6.57, 1.67, 44.31], [1.51, 6.72, 44.31], [5.25, 0.09, 43.55], [2.84, 5.19, 43.55], [0.15, 8.32, 43.55], [7.93, 3.23, 43.55], [5.61, 5.64, 43.46], [7.57, 7.87, 43.45], [2.47, 0.54, 43.46], [0.53, 2.78, 43.46], [0.07, 5.55, 43.08], [5.16, 2.86, 43.08], [2.92, 7.96, 43.08], [8.02, 0.46, 43.08], [1.5, 9.3, 42.12], [1.5, 4.21, 42.12], [6.59, 4.21, 42.12], [6.59, 9.3, 42.12], [9.14, 2.0, 42.12], [4.04, 6.41, 42.12], [4.04, 1.32, 42.12], [9.14, 7.1, 42.12], [2.92, 2.87, 41.16], [8.01, 5.55, 41.16], [0.07, 0.45, 41.16], [5.16, 7.96, 41.16], [7.57, 2.78, 40.79], [5.61, 0.54, 40.79], [0.53, 7.87, 40.79], [2.47, 5.63, 40.79], [7.93, 8.32, 40.7], [0.15, 3.23, 40.7], [2.84, 0.09, 40.7], [5.25, 5.18, 40.7], [6.59, 6.75, 39.93], [1.5, 1.66, 39.93], [3.7, 4.21, 39.59], [4.39, 9.3, 39.59], [9.48, 9.3, 39.59], [8.79, 4.21, 39.59], [1.5, 6.75, 39.25], [6.59, 1.66, 39.26], [0.16, 5.18, 38.49], [7.93, 0.09, 38.49], [5.24, 3.23, 38.49], [2.84, 8.32, 38.49], [0.52, 0.54, 38.4], [2.48, 2.78, 38.4], [7.56, 5.63, 38.4], [5.62, 7.88, 38.4], [5.16, 0.45, 38.02], [0.07, 7.96, 38.02], [8.02, 2.87, 38.02], [2.93, 5.55, 38.02], [6.59, 4.21, 37.06], [6.59, 9.3, 37.06], [1.5, 9.3, 37.06], [1.5, 4.21, 37.06], [4.05, 7.1, 37.06], [9.13, 1.32, 37.06], [9.13, 6.41, 37.06], [4.05, 2.0, 37.06], [8.02, 7.96, 36.1], [2.92, 0.46, 36.1], [5.16, 5.55, 36.1], [0.07, 2.86, 36.1], [2.48, 7.87, 35.73], [0.52, 5.64, 35.73], [5.62, 2.78, 35.73], [7.56, 0.54, 35.73], [2.84, 3.23, 35.64], [5.24, 8.32, 35.64], [7.93, 5.19, 35.64], [0.16, 0.09, 35.64], [1.52, 1.64, 34.89], [6.58, 6.78, 34.87], [8.79, 9.3, 34.54], [9.5, 4.22, 34.54], [4.36, 4.23, 34.53], [3.69, 9.27, 34.53], [6.56, 1.67, 34.2], [1.55, 6.69, 34.19], [5.23, 0.11, 33.49], [2.83, 5.12, 33.27], [0.16, 8.24, 33.56], [7.92, 3.25, 33.33], [5.54, 5.71, 33.38], [7.54, 7.93, 33.32], [2.46, 0.47, 33.36], [0.56, 2.8, 33.43], [0.12, 5.52, 32.97], [5.18, 2.9, 32.97], [2.97, 7.85, 32.96], [7.98, 0.5, 32.97], [1.49, 9.14, 32.08], [1.45, 4.2, 31.86], [6.55, 4.35, 32.09], [6.52, 9.35, 32.01], [9.24, 1.99, 32.19], [4.0, 6.32, 31.84], [3.99, 1.36, 32.05], [9.15, 7.06, 32.06], [2.76, 2.73, 31.09], [7.95, 5.61, 31.2], [0.08, 0.4, 31.29], [5.14, 7.91, 30.93], [5.49, 0.58, 30.77], [0.36, 7.89, 30.76], [2.45, 5.55, 30.32], [7.77, 8.48, 30.47], [-0.01, 3.16, 30.72], [2.69, 10.08, 30.59], [5.32, 5.17, 30.57], [6.67, 6.68, 29.92], [1.36, 1.64, 30.03], [4.37, 9.44, 29.64], [9.45, 9.39, 29.72], [9.98, 1.02, 28.67]], "largest_force_eV_per_A": 0.033}, "notes_on_the_results": {"warnings": ["Alone, the slab of In₂O₃ has states deep in its gap, as a face that isn't fully reconstructed does. Its bare levels, the dipole and the work may therefore be far from a real surface's, and so may the line-up where the crystals hardly bond.", "The joined cell has rearranged, moving an atom of Ge in GeAsSe by 1.3 Å, and another search could end elsewhere.", "Alone, the slab of In₂O₃ has rearranged, moving an atom of O by 2.9 Å. Its bare levels are that slab's, and the work is measured against it.", "The joined cell is the search's own, and wasn't started again from the lower bare film, so it may not be the lowest. A lower one would have a higher work, and could have another line-up and dipole.", "The comparison with measurements had each search's own bare slabs and joined cell, so it doesn't test a work that is found this way.", "The comparison with measurements had no search of the whole zone, and took every spin–orbit shift from r²SCAN, so it doesn't test how the edges of GeAsSe are found here.", "Another pair of endings ties with the first, in this ranking or in the potential's alone, so its values could have come first."], "why_null": "Values of valence_offset_eV, conduction_offset_eV, interface_dipole_eV, alignment and other_endings that aren't known to be sound are left out."}, "run_times": ["structure search with the learned potential PET-MAD and D3 (256 atoms): 1,498 s on 16 vCPUs (AMD EPYC).", "r²SCAN+rVV10 potentials and edges of a bulk crystal in our DFT code, 2 runs (24 to 40 atoms): 32 to 42 s each on 16 vCPUs (Intel Xeon).", "HSE06 band edges of a bulk crystal in our DFT code, 2 runs (24 to 40 atoms): 15 to 33 s each on 60 vCPUs (AMD EPYC, Intel Xeon).", "r²SCAN+rVV10 relaxation of a slab in our DFT code, 5 runs (96 to 256 atoms): 131 to 3,770 s each on 16 vCPUs (AMD EPYC, Intel Xeon).", "r²SCAN+rVV10 single point of a slab in our DFT code, 5 runs (96 to 256 atoms): 42 to 634 s each on 16 vCPUs (AMD EPYC, Intel Xeon).", "r²SCAN+rVV10 relaxation of the film that starts from the table's slab in our DFT code (160 atoms): 365 s on 16 vCPUs (Intel Xeon).", "r²SCAN+rVV10 single point of the film that starts from the table's slab in our DFT code (160 atoms): 95 s on 16 vCPUs (Intel Xeon).", "HSE06 band edges of GeAsSe, at listed points and over the zone, in our DFT code (24 atoms): 42 s on 16 vCPUs (Intel Xeon).", "HSE06 band edges of In₂O₃, at listed points and over the zone, in our DFT code (40 atoms): 23 s on 16 vCPUs (Intel Xeon)."]}